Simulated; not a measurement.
{"series": "Clusters of 3 atoms on Ge(100)-(2×1), with one H on each dimer atom", "what_changes": "the metal", "about": "These values are gathered from the members' own records, and the series may have further members that aren't given here. A pair of members is compared in the methods that have both. The methods disagree on it if two put it in opposite orders, each by more than any stated margin, and it's otherwise too close to tell if one is within that margin. Signs are counted likewise. A percentage is null where the mean size is within the margin. Agreement between methods doesn't show that they're right.", "quantities": [{"quantity": "binding per atom, against lone adatoms, in eV", "methods_and_checks": ["Slab DFT in our DFT code, on the lowest flat and heaped clusters that a search with learned potentials and DFT found. Each semilocal method relaxed those, and any hybrid's or VASP's values are single points. A positive binding is a gain. One that breaks or much stretches a bond of the slab counts as reacted, and is used only where no other was found, or where most clusters react. A cluster is heaped if an atom sits on top of others, or stands over 1.2 Å above one and clearly further from the slab, so an upright one counts. Any other is called flat, and can be tilted, puckered or even three-dimensional. Either may be a saddle. This method missed our own marks against measurements. In r²SCAN+rVV10, dimers' binding on metals had a median error of 47% (0.09 eV; always guessing the measured median gives 34%), too strong in 6 of 14, with the right sign in 10 of 11 changes over 0.1 eV. Lone atoms' binding, nearly all on metals, had a median error of 26% (0.53 eV; always guessing the measured median gives 15%), too strong in 21 of 26, with the right sign in 48 of 62 changes over 0.1 eV. Whether the flat cluster of six is the lower gave the observed wetting in 50 of 59 pairs, and wrongly said 'wets' in 9 and 'does not wet' in 0, while guessing that metals alone are wetted gets 50. No nitride, silica or passivated face was among these. The search can miss a form's lowest cluster, and the slab, its mesh or a sheet's cell can be too small. A search of twice the effort from another seed, on 25 random pairs whose surface mostly stays intact, ended over 0.1 eV lower for 8 of 129 structures and as much higher for 1 (by at most 1.2 eV, or 11% of that one's binding against free atoms). It found 6 forms that the first hadn't, and missed 3. With a denser mesh (and a metal one layer thicker) or a wider sheet, the binding per atom of 12 clusters of four against free atoms moved by at most 0.09 eV (2%). Heaped less flat moved by at most 0.11 eV (10% of its mean size), but for one case whose new search missed the lowest heap, by 2.0 eV."], "members": [{"member": "Co", "note": "In r²SCAN+rVV10 the lone adatom has sunk into the surface, while 2 of the 3 atoms of the cluster that the energies use lie over 1.5 Å higher. So its bindings against lone adatoms include the cost of bringing those up, and don't say how atoms bind when they meet on top of the surface. In PBEsol and rev-vdW-DF2 its lone adatom is another, from a wider search. The surface reacts, and a lower structure may well have been missed.", "r²SCAN+rVV10": 0.75, "PBEsol": 0.24, "rev-vdW-DF2": 0.33}, {"member": "Cu", "note": "In r²SCAN+rVV10 the lone adatom has sunk into the surface, while 2 of the 3 atoms of the cluster that the energies use lie over 1.5 Å higher. So its bindings against lone adatoms include the cost of bringing those up, and don't say how atoms bind when they meet on top of the surface. Its flat form's atoms differ in height by 1.6 Å, so that form isn't a level layer. A reacted structure lies 1.2 eV lower in r²SCAN+rVV10. Its own record lists doubts.", "r²SCAN+rVV10": 0.6, "PBEsol": 0.44, "rev-vdW-DF2": 0.56}, {"member": "Ir", "note": "The surface reacts, and a lower structure may well have been missed.", "r²SCAN+rVV10": 0.8, "PBEsol": 0.72, "rev-vdW-DF2": 0.53}, {"member": "Rh", "note": "In rev-vdW-DF2 a structure is from another search. The surface reacts, and a lower structure may well have been missed.", "r²SCAN+rVV10": 0.92, "PBEsol": 0.84, "rev-vdW-DF2": 0.96}, {"member": "Ru", "note": "In PBEsol a structure is from another search. The surface reacts, and a lower structure may well have been missed.", "r²SCAN+rVV10": 0.64, "PBEsol": 0.37, "rev-vdW-DF2": 0.19}, {"member": "W", "note": "The surface reacts, and a lower structure may well have been missed.", "r²SCAN+rVV10": 0.88, "PBEsol": 0.62, "rev-vdW-DF2": 0.71}], "agreement": {"margin": 0.04, "all methods": {"on_each_member's_sign": {"agree": 6, "disagree": 0}, "on_each_pair's_order": {"agree": 9, "disagree": 3, "too_close_to_tell": 3}}, "PBEsol against r²SCAN+rVV10": {"on_each_member's_sign": {"agree": 6, "disagree": 0}, "on_each_pair's_order": {"agree": 10, "disagree": 3, "too_close_to_tell": 2}, "mean_difference": -0.227, "mean_absolute_difference_as_percent_of_the_mean_size": 29.6, "mean_absolute_difference_in_changes_between_members_as_percent_of_their_mean_size": 119.0}, "rev-vdW-DF2 against r²SCAN+rVV10": {"on_each_member's_sign": {"agree": 6, "disagree": 0}, "on_each_pair's_order": {"agree": 11, "disagree": 1, "too_close_to_tell": 3}, "mean_difference": -0.218, "mean_absolute_difference_as_percent_of_the_mean_size": 30.3, "mean_absolute_difference_in_changes_between_members_as_percent_of_their_mean_size": 155.7}}}, {"quantity": "energy per atom over the bulk metal, in eV", "methods_and_checks": ["Slab DFT in our DFT code, on the lowest flat and heaped clusters that a search with learned potentials and DFT found. Each semilocal method relaxed those, and any hybrid's or VASP's values are single points. A positive binding is a gain. One that breaks or much stretches a bond of the slab counts as reacted, and is used only where no other was found, or where most clusters react. A cluster is heaped if an atom sits on top of others, or stands over 1.2 Å above one and clearly further from the slab, so an upright one counts. Any other is called flat, and can be tilted, puckered or even three-dimensional. Either may be a saddle. This method missed our own marks against measurements. In r²SCAN+rVV10, dimers' binding on metals had a median error of 47% (0.09 eV; always guessing the measured median gives 34%), too strong in 6 of 14, with the right sign in 10 of 11 changes over 0.1 eV. Lone atoms' binding, nearly all on metals, had a median error of 26% (0.53 eV; always guessing the measured median gives 15%), too strong in 21 of 26, with the right sign in 48 of 62 changes over 0.1 eV. Whether the flat cluster of six is the lower gave the observed wetting in 50 of 59 pairs, and wrongly said 'wets' in 9 and 'does not wet' in 0, while guessing that metals alone are wetted gets 50. No nitride, silica or passivated face was among these. The search can miss a form's lowest cluster, and the slab, its mesh or a sheet's cell can be too small. A search of twice the effort from another seed, on 25 random pairs whose surface mostly stays intact, ended over 0.1 eV lower for 8 of 129 structures and as much higher for 1 (by at most 1.2 eV, or 11% of that one's binding against free atoms). It found 6 forms that the first hadn't, and missed 3. With a denser mesh (and a metal one layer thicker) or a wider sheet, the binding per atom of 12 clusters of four against free atoms moved by at most 0.09 eV (2%). Heaped less flat moved by at most 0.11 eV (10% of its mean size), but for one case whose new search missed the lowest heap, by 2.0 eV."], "members": [{"member": "Co", "note": "In PBEsol and rev-vdW-DF2 its lone adatom is another, from a wider search. The surface reacts, and a lower structure may well have been missed.", "r²SCAN+rVV10": 1.49, "PBEsol": 1.5, "rev-vdW-DF2": 1.5}, {"member": "Cu", "note": "Its flat form's atoms differ in height by 1.6 Å, so that form isn't a level layer. A reacted structure lies 1.2 eV lower in r²SCAN+rVV10. Its own record lists doubts.", "r²SCAN+rVV10": 1.57, "PBEsol": 1.38, "rev-vdW-DF2": 1.34}, {"member": "Ir", "note": "The surface reacts, and a lower structure may well have been missed.", "r²SCAN+rVV10": 1.13, "PBEsol": 1.0, "rev-vdW-DF2": 0.94}, {"member": "Rh", "note": "In rev-vdW-DF2 a structure is from another search. The surface reacts, and a lower structure may well have been missed.", "r²SCAN+rVV10": 0.77, "PBEsol": 0.6, "rev-vdW-DF2": 0.54}, {"member": "Ru", "note": "In PBEsol a structure is from another search. The surface reacts, and a lower structure may well have been missed.", "r²SCAN+rVV10": 1.74, "PBEsol": 1.56, "rev-vdW-DF2": 1.59}, {"member": "W", "note": "The surface reacts, and a lower structure may well have been missed.", "r²SCAN+rVV10": 2.4, "PBEsol": 2.1, "rev-vdW-DF2": 2.04}], "agreement": {"margin": 0.04, "all methods": {"on_each_member's_sign": {"agree": 6, "disagree": 0}, "on_each_pair's_order": {"agree": 14, "disagree": 1}}, "PBEsol against r²SCAN+rVV10": {"on_each_member's_sign": {"agree": 6, "disagree": 0}, "on_each_pair's_order": {"agree": 14, "disagree": 1}, "mean_difference": -0.16, "mean_absolute_difference_as_percent_of_the_mean_size": 10.8, "mean_absolute_difference_in_changes_between_members_as_percent_of_their_mean_size": 17.3}, "rev-vdW-DF2 against r²SCAN+rVV10": {"on_each_member's_sign": {"agree": 6, "disagree": 0}, "on_each_pair's_order": {"agree": 14, "disagree": 1}, "mean_difference": -0.192, "mean_absolute_difference_as_percent_of_the_mean_size": 12.9, "mean_absolute_difference_in_changes_between_members_as_percent_of_their_mean_size": 21.2}}}]}